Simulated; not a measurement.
{"formula": "Y2Pt4CuSb3", "space_group": "P-4m2", "property": "Bader charges", "method": {"name": "r²SCAN, with Bader's analysis of the density", "program": "our DFT code", "known_error": "In our tests on over 100 crystals, our DFT code's and VASP's mean charges of an element differed by 0.01 e in the median, and by about 0.3 e at most, in perchlorates, where our DFT code's match a calculation with all the electrons."}, "notes": ["Sites are numbered by element in the order of the structure's list, and are given only where an element's atoms differ by 0.05 e or more.", "A Bader charge is not an oxidation state: in a salt it's usually smaller, and in an alloy it also counts how the atoms share the space.", "Our own script averages the atoms' charges, and gives any maximum of the density on a bond between two like atoms of a non-metal or metalloid to those atoms.", "Electrons between the atoms, as in an electride, count as an atom's unless the density has a maximum there.", "The values leave out spin–orbit coupling."], "structure": {"cell": {"a": 4.414, "c": 10.628}, "sites": [["Y", "2g", 0, 0.5, 0.2496], ["Pt", "1a", 0, 0, 0], ["Pt", "1b", 0.5, 0.5, 0], ["Pt", "2g", 0, 0.5, 0.6262], ["Cu", "1c", 0.5, 0.5, 0.5], ["Sb", "1d", 0, 0, 0.5], ["Sb", "2g", 0, 0.5, 0.8633]], "relaxed_in": "r²SCAN", "starting_structure": "a guess, made by putting other elements into a known structure and scaling its cell"}, "values": {"mean_charges_e": {"Y": 1.82, "Pt": -1.18, "Cu": 0.13, "Sb": 0.31}, "charges_of_unlike_sites_e": {"Pt1": -0.98, "Pt2": -0.97, "Pt3": -1.38, "Sb1": 0.35, "Sb2": 0.29}, "mean_basin_volumes_Å3": {"Y": 16.8, "Pt": 24.1, "Cu": 14.2, "Sb": 20.9}}, "ground_state": {"method": "r²SCAN", "program": "our DFT code", "energy_above_hull_meV_per_atom": 182, "magnetic_order": "none"}, "run_times": {"this_property": ["Our DFT code, r²SCAN single point with Bader charges (10 atoms, 432 k-points): 60 s on 4 vCPUs (Intel Xeon)."]}}